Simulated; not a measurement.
{"material": "R-3m Sb₂Te₃(0001) on Pnnm FeP₂(010)", "family": "junctions of semiconductors and insulators", "design": {"substrate": "FeP2", "film": "Sb2Te3", "fit": 1}, "method": "One abrupt interface between two stoichiometric slabs in vacuum, at 0 K, with the film strained to the substrate. Indices are on the axes of each space group's standard setting. Each crystal was relaxed beforehand in r²SCAN+rVV10 in VASP. The learned potential PET-MAD ranked its faces and endings, and with D3 chose the arrangement, and but for magnetic metals and some other magnets set the film's thinning and inner displacements and each slab's far face, which DFT holds as they are. r²SCAN+rVV10 in our DFT code (PAW, 480 eV, dipole correction) relaxed up to 6 Å on each side of the interface, and the same atoms of each slab alone, for up to three pairs of endings. The values are those of the pair with the highest work of separation less the cost of its two cuts, which is the potential's less what the bare slabs gain in DFT. Band edges are those of the unstrained bulk crystals in HSE06, plus any spin–orbit shift, lined up by the atoms' potentials in each slab's middle, and followed to the interface along any field there. The spin–orbit shifts of Sb₂Te₃ are HSE06's own, on that build. They're how far the whole zone's edges move, against the mean potential, when the coupling is turned on.", "check_against_measurements": {"summary": "The valence offsets were compared with published measurements on 103 pairs, whatever face was measured, and the conduction offsets on 40, many of them derived from measured gaps. They were 0.91 and 0.93 eV off (root mean square). Half of the valence offsets were within 0.38 eV, but 19 missed by over 1 eV, and the worst by 3.9 eV. Sorted afterwards, those with a face that is said to be made neutral by a partly filled plane, or with a warning of a field, did no better than predicting no change, and those with a gap of over 6 eV were about 1.2 eV off. The work and the dipole are unchecked. About a fifth of the library was added after this comparison: most of its magnets, ordered alloys and semimetals, every crystal of over 24 atoms, and those with Pr, Nd or a noble gas.", "properties": {"valence offset": {"bar": "missed, with a mean error in a change of 0.92 eV, against a bar of 0.35 and 1.76 for predicting no change", "least_change_taken_as_resolved": "0.95 eV"}, "conduction offset": {"bar": "missed, with a mean error in a change of 0.70 eV, against a bar of 0.35 and 1.42 for predicting no change", "least_change_taken_as_resolved": "0.95 eV"}}}, "known_limit": "Our DFT code often warns that a k-mesh, which is shifted off Γ, lacks the crystal's symmetry. For 107 bulk crystals with that warning, the HSE06 gaps were within 0.1 eV of VASP's. Its effect on the slabs is untested.", "warnings": ["Nothing tests how far the two crystals would react in time, or whether this interface could be grown. Other faces, endings or oxygen contents can give very different values."], "caution": "Some of these results are doubtful; see the notes after them.", "substrate": {"formula": "FeP2", "space_group": "Pnnm", "lattice_lengths_A": [4.918, 5.621, 2.711], "face": "(010)", "cells_in_the_ending": 1, "outer_planes_before_relaxing": "P, Fe at 0.7 Å, P at 1.5 Å, P at 2.8 Å", "on_the_relaxed_bare_face": "each element's outermost atom lies at a depth of 0.0 Å for P and 0.9 Å for Fe", "hse06_gap_eV": 1.53, "r2scan_rvv10_gap_without_spin_orbit_coupling_eV": 0.68, "spin_orbit_coupling_included": false, "bare_ionisation_energy_eV": 6.47, "bare_electron_affinity_eV": 4.94}, "film": {"formula": "Sb2Te3", "space_group": "R-3m", "lattice_lengths_A": [4.282, 4.282, 31.137], "face": "(0001)", "cells_in_the_ending": 1, "outer_planes_before_relaxing": "Te, Sb at 1.7 Å", "on_the_relaxed_bare_face": "each element's outermost atom lies at a depth of 0.0 Å for Te and 1.7 Å for Sb", "note": "The lattice lengths are the unstrained crystal's, and the bare levels the strained film's.", "hse06_gap_eV": null, "r2scan_rvv10_gap_without_spin_orbit_coupling_eV": 0.32, "spin_orbit_coupling_included": true, "bare_ionisation_energy_eV": null, "bare_electron_affinity_eV": null}, "fit": "6 cells of Sb₂Te₃(0001) on 7 of FeP₂(010), with [10-10] along [10-2], in 93.3 Å² and 258 atoms; the film is strained by +1.3% and −3.3% in the plane and +1.1% along its normal", "values": {"valence_offset_eV": null, "conduction_offset_eV": null, "work_of_separation_J_per_m2": 0.35, "shortest_distance_across_A": 2.71, "interface_dipole_eV": -0.72, "alignment": null}, "standard_errors": {}, "definitions": {"valence_offset_eV": "The film's valence edge less the substrate's.", "conduction_offset_eV": "The film's conduction edge less the substrate's.", "work_of_separation_J_per_m2": "The energy to part the interface into two relaxed slabs, with the film still strained.", "shortest_distance_across_A": "The shortest distance between an atom of the substrate and one of the film.", "interface_dipole_eV": "How far joining raises the film's levels against the substrate's, from where a common vacuum level puts them."}, "search": ["the learned potential PET-MAD, with D3's dispersion, relaxed 32 placings, and has a work of separation of 0.51 J/m² for this one", "FeP₂ ends, before relaxing and in one cell of its face, in P, Fe at 0.7 Å, P at 1.5 Å, P at 2.8 Å", "Sb₂Te₃ ends, before relaxing and in one cell of its face, in Te, Sb at 1.7 Å"], "other_endings": [], "bonding": "shortest distance across 2.71 Å (Te–P, the film's atom first); contacts within 1.17 times their covalent radii and 0.7 Å of both atoms' shortest: Te–P 1.1 per nm² at 2.71 Å", "structure": {"cell_A": [[-5.422, 4.918, 0.0], [-8.132, -9.836, 0.0], [0.0, 0.0, 64.8]], "symbols": "P Fe P P Fe P P Fe P P Fe P P Fe P P Fe P P Fe P P Fe P P Fe P P Fe P P Fe P P Fe P P Fe P P Fe P P Fe P P Fe P P Fe P P Fe P P Fe P P Fe P P Fe P P Fe P P Fe P P Fe P P Fe P P Fe P P Fe P P Fe P P Fe P P Fe P P Fe P P Fe P P Fe P P Fe P P Fe P P Fe P P Fe P P Fe P P Fe P P Fe P P Fe P P Fe P P Fe P P Fe P P Fe P P Fe P P Fe P P Fe P P Fe P P Fe P P Fe P P Fe P P Fe P P Fe P P Fe P P Fe P Te Sb Te Sb Te Te Sb Te Sb Te Te Sb Te Sb Te Te Sb Te Sb Te Te Sb Te Sb Te Te Sb Te Sb Te Te Sb Te Sb Te Te Sb Te Sb Te Te Sb Te Sb Te Te Sb Te Sb Te Te Sb Te Sb Te Te Sb Te Sb Te Te Sb Te Sb Te Te Sb Te Sb Te Te Sb Te Sb Te Te Sb Te Sb Te Te Sb Te Sb Te Te Sb Te Sb Te", "substrate_atoms": 168, "positions_from_the_learned_potential_A": [[-5.42, -5.73, 6.57], [-9.49, -2.38, 7.4], [-10.84, -4.02, 8.02], [-9.49, -1.61, 9.39], [-10.84, -4.91, 10.1], [-9.49, -3.31, 10.83], [-5.42, -5.76, 12.16], [-9.49, -2.46, 12.89], [-10.84, -4.08, 13.63], [-9.49, -1.62, 14.97], [-10.84, -4.92, 15.7], [-9.49, -3.3, 16.44], [-5.42, -5.76, 17.78], [-9.49, -2.46, 18.51], [-10.84, -4.08, 19.25], [-9.49, -1.62, 20.59], [-10.84, -4.92, 21.32], [-9.49, -3.3, 22.06], [-5.42, -5.76, 23.4], [-9.49, -2.46, 24.14], [-10.84, -4.08, 24.81], [-9.49, -1.5, 26.22], [-10.83, -4.88, 26.79], [-9.47, -3.32, 27.48], [-8.13, -0.81, 6.57], [-6.78, -2.38, 7.4], [-8.13, -4.02, 8.02], [-6.78, -1.61, 9.39], [-8.13, -4.91, 10.1], [-6.78, -3.31, 10.83], [-8.13, -0.84, 12.16], [-6.78, -2.46, 12.89], [-8.13, -4.08, 13.63], [-6.78, -1.62, 14.97], [-8.13, -4.92, 15.7], [-6.78, -3.3, 16.44], [-8.13, -0.84, 17.78], [-6.78, -2.46, 18.51], [-8.13, -4.08, 19.25], [-6.78, -1.62, 20.59], [-8.13, -4.92, 21.32], [-6.78, -3.3, 22.06], [-8.14, -0.84, 23.39], [-6.79, -2.45, 24.11], [-8.12, -4.08, 24.81], [-6.81, -1.54, 26.14], [-8.11, -4.86, 26.8], [-6.83, -3.21, 27.57], [-2.71, -0.81, 6.57], [-6.78, 2.54, 7.4], [-8.13, 0.9, 8.02], [-1.36, -1.61, 9.39], [-8.13, 0.01, 10.1], [-6.78, 1.61, 10.83], [-2.71, -0.84, 12.16], [-6.78, 2.46, 12.89], [-8.13, 0.84, 13.63], [-1.36, -1.62, 14.97], [-8.13, 0.0, 15.7], [-6.78, 1.62, 16.44], [-2.71, -0.84, 17.78], [-6.78, 2.46, 18.51], [-8.13, 0.84, 19.25], [-1.36, -1.62, 20.59], [-8.13, 0.0, 21.32], [-6.78, 1.62, 22.06], [-2.72, -0.84, 23.4], [-6.79, 2.47, 24.12], [-8.15, 0.86, 24.84], [-1.36, -1.56, 26.15], [-8.11, 0.11, 26.87], [-6.8, 1.75, 27.64], [-5.42, -0.81, 6.57], [-4.07, -2.38, 7.4], [-5.42, -4.02, 8.02], [-4.07, -1.61, 9.39], [-5.42, -4.91, 10.1], [-4.07, -3.31, 10.83], [-5.42, -0.84, 12.16], [-4.07, -2.46, 12.89], [-5.42, -4.08, 13.63], [-4.07, -1.62, 14.97], [-5.42, -4.92, 15.7], [-4.07, -3.3, 16.44], [-5.42, -0.84, 17.78], [-4.07, -2.46, 18.51], [-5.42, -4.08, 19.25], [-4.07, -1.62, 20.59], [-5.42, -4.92, 21.32], [-4.07, -3.3, 22.06], [-5.43, -0.85, 23.38], [-4.07, -2.45, 24.12], [-5.42, -4.06, 24.84], [-4.1, -1.55, 26.18], [-5.42, -4.8, 26.89], [-4.05, -3.19, 27.62], [-5.42, 4.11, 6.57], [-4.07, 2.54, 7.4], [-5.42, 0.9, 8.02], [-4.07, 3.31, 9.39], [-5.42, 0.01, 10.1], [-4.07, 1.61, 10.83], [-5.42, 4.08, 12.16], [-4.07, 2.46, 12.89], [-5.42, 0.84, 13.63], [-4.07, 3.3, 14.97], [-5.42, 0.0, 15.7], [-4.07, 1.62, 16.44], [-5.42, 4.08, 17.78], [-4.07, 2.46, 18.51], [-5.42, 0.84, 19.25], [-4.07, 3.3, 20.59], [-5.42, 0.0, 21.32], [-4.07, 1.62, 22.06], [-5.42, 4.06, 23.37], [-4.06, 2.45, 24.12], [-5.43, 0.85, 24.83], [-4.06, 3.35, 26.13], [-5.48, 0.08, 26.86], [-4.13, 1.65, 27.49], [-10.84, -5.73, 6.57], [-9.49, -7.3, 7.4], [-2.71, 0.9, 8.02], [-9.49, -6.53, 9.39], [-2.71, 0.01, 10.1], [-9.49, -8.23, 10.83], [-10.84, -5.76, 12.16], [-9.49, -7.38, 12.89], [-2.71, 0.84, 13.63], [-9.49, -6.54, 14.97], [-2.71, 0.0, 15.7], [-9.49, -8.22, 16.44], [-10.84, -5.76, 17.78], [-9.49, -7.38, 18.51], [-2.71, 0.84, 19.25], [-9.49, -6.54, 20.59], [-2.71, 0.0, 21.32], [-9.49, -8.22, 22.06], [-10.84, -5.78, 23.37], [-9.48, -7.39, 24.13], [-2.72, 0.84, 24.86], [-9.46, -6.5, 26.18], [-2.72, 0.05, 26.94], [-9.43, -8.23, 27.55], [-8.13, -5.73, 6.57], [-6.78, -7.3, 7.4], [-8.13, -8.94, 8.02], [-6.78, -6.53, 9.39], [-8.13, -9.83, 10.1], [-12.2, -3.31, 10.83], [-8.13, -5.76, 12.16], [-6.78, -7.38, 12.89], [-8.13, -9.0, 13.63], [-6.78, -6.54, 14.97], [0.0, 0.0, 15.7], [-12.2, -3.3, 16.44], [-8.13, -5.76, 17.78], [-6.78, -7.38, 18.51], [-8.13, -9.0, 19.25], [-6.78, -6.54, 20.59], [0.0, 0.0, 21.32], [-12.2, -3.3, 22.06], [-8.13, -5.78, 23.38], [-6.77, -7.38, 24.13], [-8.13, -9.0, 24.81], [-6.75, -6.49, 26.22], [-8.11, -9.78, 26.79], [-12.16, -3.32, 27.58], [-9.01, -0.9, 58.23], [-5.86, -6.66, 56.52], [-5.44, -4.25, 54.53], [-7.73, -5.12, 52.54], [-5.94, -6.78, 50.83], [-5.44, -4.24, 47.76], [-9.06, -0.98, 46.04], [-5.91, -6.74, 44.05], [-5.47, -4.31, 42.05], [-7.74, -5.14, 40.34], [-5.89, -6.7, 37.27], [-5.45, -4.26, 35.55], [-9.0, -1.0, 33.48], [-6.01, -6.84, 31.8], [-5.49, -4.71, 29.91], [-11.72, -4.18, 58.23], [-0.44, -0.11, 56.52], [-8.15, -7.53, 54.53], [-2.31, 1.43, 52.54], [-0.52, -0.22, 50.83], [-8.15, -7.52, 47.76], [-11.77, -4.26, 46.04], [-0.49, -0.18, 44.05], [-8.18, -7.58, 42.05], [-2.32, 1.42, 40.34], [-0.47, -0.14, 37.27], [-8.16, -7.53, 35.55], [-11.86, -4.32, 33.73], [-0.61, -0.19, 31.49], [-8.28, -7.41, 29.89], [-7.65, -5.0, 58.23], [-9.93, -5.84, 56.52], [-9.51, -3.43, 54.53], [-11.8, -4.31, 52.54], [-10.0, -5.96, 50.83], [-9.51, -3.42, 47.76], [-7.71, -5.08, 46.04], [-9.98, -5.92, 44.05], [-9.54, -3.49, 42.05], [-11.81, -4.32, 40.34], [-9.96, -5.88, 37.27], [-9.51, -3.44, 35.55], [-7.79, -5.11, 33.61], [-10.11, -6.04, 31.74], [-9.65, -3.54, 30.09], [-6.3, 2.38, 58.23], [-3.15, -3.38, 56.52], [-2.73, -0.97, 54.53], [-5.02, -1.85, 52.54], [-3.23, -3.5, 50.83], [-2.73, -0.96, 47.76], [-6.35, 2.3, 46.04], [-3.2, -3.46, 44.05], [-2.76, -1.03, 42.05], [-5.03, -1.86, 40.34], [-3.18, -3.42, 37.27], [-2.74, -0.98, 35.55], [-6.37, 2.29, 33.5], [-3.15, -3.64, 31.49], [-2.77, -1.02, 29.62], [-2.23, 1.56, 58.23], [-4.51, 0.71, 56.52], [-4.09, 3.13, 54.53], [-6.38, 2.25, 52.54], [-4.58, 0.6, 50.83], [-4.08, 3.14, 47.76], [-2.29, 1.48, 46.04], [-4.56, 0.64, 44.05], [-4.12, 3.07, 42.05], [-6.39, 2.24, 40.34], [-4.54, 0.68, 37.27], [-4.09, 3.12, 35.55], [-2.39, 1.36, 33.48], [-4.6, 0.56, 31.38], [-4.14, 3.1, 29.72], [-4.94, -1.72, 58.23], [-7.22, -2.57, 56.52], [-6.8, -0.15, 54.53], [-9.09, -1.03, 52.54], [-7.29, -2.68, 50.83], [-6.8, -0.14, 47.76], [-5.0, -1.8, 46.04], [-7.27, -2.64, 44.05], [-6.83, -0.21, 42.05], [-9.1, -1.04, 40.34], [-7.25, -2.6, 37.27], [-6.8, -0.16, 35.55], [-4.94, -1.86, 33.46], [-7.21, -2.77, 31.53], [-6.9, -0.56, 29.52]], "relaxed_positions_A": [[-5.42, -5.73, 6.57], [-9.49, -2.38, 7.4], [-10.84, -4.02, 8.02], [-9.49, -1.61, 9.39], [-10.84, -4.91, 10.1], [-9.49, -3.31, 10.83], [-5.42, -5.76, 12.16], [-9.49, -2.46, 12.89], [-10.84, -4.08, 13.63], [-9.49, -1.62, 14.97], [-10.84, -4.92, 15.7], [-9.49, -3.3, 16.44], [-5.42, -5.76, 17.78], [-9.49, -2.46, 18.51], [-10.84, -4.08, 19.25], [-9.49, -1.62, 20.59], [-10.84, -4.92, 21.32], [-9.49, -3.3, 22.06], [-5.42, -5.78, 23.4], [-9.48, -2.47, 24.15], [-10.84, -4.09, 24.84], [-9.47, -1.55, 26.23], [-10.83, -4.91, 26.82], [-9.45, -3.39, 27.54], [-8.13, -0.81, 6.57], [-6.78, -2.38, 7.4], [-8.13, -4.02, 8.02], [-6.78, -1.61, 9.39], [-8.13, -4.91, 10.1], [-6.78, -3.31, 10.83], [-8.13, -0.84, 12.16], [-6.78, -2.46, 12.89], [-8.13, -4.08, 13.63], [-6.78, -1.62, 14.97], [-8.13, -4.92, 15.7], [-6.78, -3.3, 16.44], [-8.13, -0.84, 17.78], [-6.78, -2.46, 18.51], [-8.13, -4.08, 19.25], [-6.78, -1.62, 20.59], [-8.13, -4.92, 21.32], [-6.78, -3.3, 22.06], [-8.13, -0.85, 23.4], [-6.78, -2.47, 24.12], [-8.12, -4.1, 24.84], [-6.8, -1.62, 26.21], [-8.12, -4.92, 26.81], [-6.81, -3.29, 27.69], [-2.71, -0.81, 6.57], [-6.78, 2.54, 7.4], [-8.13, 0.9, 8.02], [-1.36, -1.61, 9.39], [-8.13, 0.01, 10.1], [-6.78, 1.61, 10.83], [-2.71, -0.84, 12.16], [-6.78, 2.46, 12.89], [-8.13, 0.84, 13.63], [-1.36, -1.62, 14.97], [-8.13, 0.0, 15.7], [-6.78, 1.62, 16.44], [-2.71, -0.84, 17.78], [-6.78, 2.46, 18.51], [-8.13, 0.84, 19.25], [-1.36, -1.62, 20.59], [-8.13, 0.0, 21.32], [-6.78, 1.62, 22.06], [-2.72, -0.86, 23.39], [-6.78, 2.46, 24.13], [-8.13, 0.85, 24.86], [-1.35, -1.61, 26.22], [-8.12, 0.09, 26.87], [-6.72, 1.65, 27.71], [-5.42, -0.81, 6.57], [-4.07, -2.38, 7.4], [-5.42, -4.02, 8.02], [-4.07, -1.61, 9.39], [-5.42, -4.91, 10.1], [-4.07, -3.31, 10.83], [-5.42, -0.84, 12.16], [-4.07, -2.46, 12.89], [-5.42, -4.08, 13.63], [-4.07, -1.62, 14.97], [-5.42, -4.92, 15.7], [-4.07, -3.3, 16.44], [-5.42, -0.84, 17.78], [-4.07, -2.46, 18.51], [-5.42, -4.08, 19.25], [-4.07, -1.62, 20.59], [-5.42, -4.92, 21.32], [-4.07, -3.3, 22.06], [-5.42, -0.86, 23.38], [-4.07, -2.47, 24.13], [-5.43, -4.08, 24.85], [-4.08, -1.64, 26.22], [-5.43, -4.86, 26.85], [-4.08, -3.28, 27.72], [-5.42, 4.11, 6.57], [-4.07, 2.54, 7.4], [-5.42, 0.9, 8.02], [-4.07, 3.31, 9.39], [-5.42, 0.01, 10.1], [-4.07, 1.61, 10.83], [-5.42, 4.08, 12.16], [-4.07, 2.46, 12.89], [-5.42, 0.84, 13.63], [-4.07, 3.3, 14.97], [-5.42, 0.0, 15.7], [-4.07, 1.62, 16.44], [-5.42, 4.08, 17.78], [-4.07, 2.46, 18.51], [-5.42, 0.84, 19.25], [-4.07, 3.3, 20.59], [-5.42, 0.0, 21.32], [-4.07, 1.62, 22.06], [-5.42, 4.06, 23.39], [-4.07, 2.45, 24.13], [-5.43, 0.83, 24.84], [-4.08, 3.3, 26.21], [-5.44, 0.01, 26.81], [-4.12, 1.56, 27.62], [-10.84, -5.73, 6.57], [-9.49, -7.3, 7.4], [-2.71, 0.9, 8.02], [-9.49, -6.53, 9.39], [-2.71, 0.01, 10.1], [-9.49, -8.23, 10.83], [-10.84, -5.76, 12.16], [-9.49, -7.38, 12.89], [-2.71, 0.84, 13.63], [-9.49, -6.54, 14.97], [-2.71, 0.0, 15.7], [-9.49, -8.22, 16.44], [-10.84, -5.76, 17.78], [-9.49, -7.38, 18.51], [-2.71, 0.84, 19.25], [-9.49, -6.54, 20.59], [-2.71, 0.0, 21.32], [-9.49, -8.22, 22.06], [-10.84, -5.78, 23.39], [-9.49, -7.4, 24.14], [-2.72, 0.83, 24.86], [-9.48, -6.58, 26.24], [-2.73, 0.01, 26.85], [-9.54, -8.27, 27.7], [-8.13, -5.73, 6.57], [-6.78, -7.3, 7.4], [-8.13, -8.94, 8.02], [-6.78, -6.53, 9.39], [-8.13, -9.83, 10.1], [-12.2, -3.31, 10.83], [-8.13, -5.76, 12.16], [-6.78, -7.38, 12.89], [-8.13, -9.0, 13.63], [-6.78, -6.54, 14.97], [0.0, 0.0, 15.7], [-12.2, -3.3, 16.44], [-8.13, -5.76, 17.78], [-6.78, -7.38, 18.51], [-8.13, -9.0, 19.25], [-6.78, -6.54, 20.59], [0.0, 0.0, 21.32], [-12.2, -3.3, 22.06], [-8.13, -5.79, 23.39], [-6.77, -7.39, 24.14], [-8.13, -9.0, 24.86], [-6.76, -6.57, 26.25], [-8.13, -9.78, 26.85], [-12.15, -3.37, 27.72], [-8.97, -0.74, 58.59], [-5.83, -6.51, 56.88], [-5.4, -4.1, 54.89], [-7.69, -4.97, 52.9], [-5.9, -6.62, 51.19], [-5.4, -4.09, 48.12], [-9.03, -0.82, 46.4], [-5.88, -6.58, 44.41], [-5.44, -4.15, 42.41], [-7.71, -4.98, 40.7], [-5.86, -6.55, 37.63], [-5.41, -4.1, 35.91], [-9.01, -0.86, 33.96], [-6.0, -6.69, 32.1], [-5.5, -4.42, 30.37], [-11.68, -4.02, 58.59], [-0.41, 0.05, 56.88], [-8.12, -7.37, 54.89], [-2.27, 1.59, 52.9], [-0.48, -0.06, 51.19], [-8.11, -7.37, 48.12], [-11.74, -4.1, 46.4], [-0.46, -0.02, 44.41], [-8.15, -7.43, 42.41], [-2.29, 1.58, 40.7], [-0.43, 0.01, 37.63], [-8.12, -7.38, 35.91], [-11.84, -4.21, 34.02], [-0.51, -0.11, 31.77], [-8.19, -7.3, 30.24], [-7.62, -4.84, 58.59], [-9.89, -5.69, 56.88], [-9.47, -3.28, 54.89], [-11.76, -4.15, 52.9], [-9.97, -5.8, 51.19], [-9.47, -3.27, 48.12], [-7.67, -4.92, 46.4], [-9.94, -5.76, 44.41], [-9.5, -3.33, 42.41], [-11.77, -4.16, 40.7], [-9.92, -5.73, 37.63], [-9.48, -3.28, 35.91], [-7.73, -5.0, 34.02], [-10.07, -5.84, 31.97], [-9.63, -3.31, 30.25], [-6.26, 2.53, 58.59], [-3.12, -3.23, 56.88], [-2.69, -0.82, 54.89], [-4.98, -1.69, 52.9], [-3.19, -3.34, 51.19], [-2.69, -0.81, 48.12], [-6.32, 2.46, 46.4], [-3.17, -3.3, 44.41], [-2.72, -0.87, 42.41], [-5.0, -1.7, 40.7], [-3.14, -3.27, 37.63], [-2.7, -0.82, 35.91], [-6.3, 2.42, 33.83], [-3.14, -3.47, 31.91], [-2.72, -1.02, 30.01], [-2.2, 1.71, 58.59], [-4.47, 0.87, 56.88], [-4.05, 3.28, 54.89], [-6.34, 2.41, 52.9], [-4.55, 0.76, 51.19], [-4.05, 3.29, 48.12], [-2.25, 1.64, 46.4], [-4.52, 0.8, 44.41], [-4.08, 3.23, 42.41], [-6.35, 2.4, 40.7], [-4.5, 0.83, 37.63], [-4.06, 3.28, 35.91], [-2.32, 1.59, 33.81], [-4.5, 0.69, 31.69], [-4.08, 3.18, 30.01], [-4.91, -1.56, 58.59], [-7.18, -2.41, 56.88], [-6.76, 0.0, 54.89], [-9.05, -0.87, 52.9], [-7.26, -2.52, 51.19], [-6.76, 0.01, 48.12], [-4.96, -1.64, 46.4], [-7.23, -2.48, 44.41], [-6.79, -0.05, 42.41], [-9.06, -0.88, 40.7], [-7.21, -2.45, 37.63], [-6.77, -0.0, 35.91], [-4.95, -1.73, 33.81], [-7.25, -2.61, 31.95], [-6.86, -0.35, 30.07]], "largest_force_eV_per_A": 0.064}, "notes_on_the_results": {"warnings": ["Alone, the slab of FeP₂ has states deep in its gap, as a face that isn't fully reconstructed does. Its bare levels, the dipole and the work may therefore be far from a real surface's, and so may the line-up where the crystals hardly bond.", "Over the whole zone, and with spin–orbit coupling, HSE06 leaves Sb₂Te₃ next to no gap, so it has no band edges to line up.", "The joined cell has next to no gap in r²SCAN, so the offsets depend on how the states there are filled.", "The comparison with measurements had no search of the whole zone, and took every spin–orbit shift from r²SCAN, so it doesn't test how the edges of FeP₂ are found here."], "why_null": "Values of hse06_gap_eV, bare_ionisation_energy_eV, bare_electron_affinity_eV, valence_offset_eV, conduction_offset_eV and alignment that aren't known to be sound are left out."}, "run_times": ["structure search with the learned potential PET-MAD and D3 (258 atoms): 282 s on 16 vCPUs (AMD EPYC).", "r²SCAN+rVV10 potentials and edges of a bulk crystal in our DFT code, 2 runs (5 to 6 atoms): 5 to 7 s each on 16 vCPUs (AMD EPYC).", "HSE06 band edges of a bulk crystal in our DFT code, 2 runs (5 to 6 atoms): 6 to 10 s each on 16 vCPUs (AMD EPYC).", "r²SCAN+rVV10 relaxation of a slab in our DFT code, 3 runs (90 to 258 atoms): 69 to 2,378 s each on 16 vCPUs (Intel Xeon).", "r²SCAN+rVV10 single point of a slab in our DFT code, 3 runs (90 to 258 atoms): 148 to 658 s each on 16 vCPUs (Intel Xeon).", "HSE06 band edges of FeP₂, at listed points and over the zone, in our DFT code (6 atoms): 11 s on 16 vCPUs (AMD EPYC).", "HSE06 band edges of Sb₂Te₃, at listed points and over the zone, in our DFT code (5 atoms): 10 s on 16 vCPUs (AMD EPYC).", "HSE06 band edges of Sb₂Te₃ over the zone, without and with spin–orbit coupling, each started from r²SCAN, in our DFT code (5 atoms): 398 s on 16 vCPUs (Intel Xeon)."]}